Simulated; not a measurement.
{"property": "structure and energy of a dislocation's core", "host": "AlN", "host_structure": "wurtzite", "dislocation": "Frank–Shockley partial", "burgers_vector": "1/6⟨2-203⟩, 3.07 Å long", "line": "⟨11-20⟩", "fault_plane": "(0001)", "form": "a bonding that a classical potential proposed", "series": "The Frank–Shockley partial by host and by form, and the dislocations of AlN.", "cell": "A periodic cell of 356 atoms, 6.2 Å long along the line, has two straight dislocations of opposite sign, joined by a ribbon of I1 stacking fault. Each lies 13 Å from the nearest other, and the cell was strained to cancel its mean stress, except along the line. The two cores are chemically unlike, and can carry opposite charges, which shifts each one's electrostatic potential.", "method": "Plane-wave PAW DFT, at 0 K, with no vibrations or spin–orbit coupling. Every run has a cutoff of 330 eV (the middle of its fade, and below the program's default for many elements) and Gaussian smearing of 0.01 eV. r²SCAN relaxed the structures, at its own lattice. The values in HSE06 and a dielectric-dependent r²SCAN hybrid (23.6% exact exchange, which is 1/ε∞ in r²SCAN) are single points on those. Each supercell's energy follows the DFT code's search for lower electronic states, magnetic ones included. Forces are under 0.005 eV/Å on a 1×1×2 k-mesh that is shifted by a quarter step. The final energies and bands are on Γ-centred meshes, of 1×1×6 in r²SCAN, and 1×1×4 in HSE06 and the dielectric-dependent r²SCAN hybrid.", "search": "Classical potentials, fitted to other crystals of this sort or to this one, relaxed 4064 starts from elasticity, some after heating. DFT relaxed 4 of their low or well-known forms. The learned potential PET-MAD then relaxed 320 random leaps from the lowest, and DFT relaxed 2 of its other forms. Only neutral, stoichiometric cells of this period were tried.", "definition": "Energies are for each Å of one dislocation, as the mean of the two. The excess is over the same atoms in the perfect crystal, and depends on this cell. The core's energy is that less the array's anisotropic elastic energy and the fault's, such that a lone dipole of width d along x has 2 E_core + 2 K ln(d/b) + γd. So it depends on the choice of b as the core's radius. The excess volume is the cell's over the crystal's for the same atoms, at the crystal's length along the line. Forms are compared by the core's energy, with r²SCAN's elastic and fault energies in every method.", "known_errors": "This kind of calculation missed its check against measurements. Only 4 of 11 HSE06 level depths were within a factor of 1.5 (median error 61%), and those of partials in CdTe, ZnSe and GaN, which charge each other in these cells, were 680–850% too deep. r²SCAN matched 9 of 11 imaged forms, no better than guessing, missing AlN's edge and GaN's mixed core. Two spacings in CdTe were 1% and 11% too wide. Energies and bond lengths are unchecked. For the lowest forms of 12 partials and Lomer dislocations, a cell with 1.8 times the atoms changed the core's energy by 0.005 eV/Å (2%) on average, and the array's HSE06 gap by 0.05 eV (5%). Split and metallic cores can change several times as much. In 19 random cases, twice as many leaps from another seed found a lower form twice, by up to 0.015 eV/Å (4%), and once missed the first search's, by 0.07 eV/Å (12%). In 58 tests of r²SCAN, PBEsol and RPBE on small cells, these settings gave forces within 0.5% of those at 600 eV with the default cores.", "excess_energy_eV_per_ang": {"r²SCAN": 2.562, "HSE06": 2.518, "dielectric-dependent r²SCAN hybrid": 2.651}, "agreement": "They span 0.133 eV/Å, or 5% of their mean size.", "in_r²SCAN": {"core_energy_eV_per_ang": 1.737, "elastic_energy_eV_per_ang": 0.763, "prefactor_K_eV_per_ang": 0.814, "fault_energy_mJ_per_m2": 105, "excess_volume_ang3_per_ang": 1.6, "crystal": {"lattice_ang": {"a": 3.107, "c": 4.978}, "stiffness_GPa": {"C11": 409, "C12": 138, "C13": 106, "C33": 385, "C44": 124}}}, "forms": {"energy_over_r²SCAN's_lowest_form_eV_per_ang": {"N core: another bonding, which relaxed from the start '5/7 ring, with every atom fourfold'; Al core: 5/7 ring, with every atom fourfold (rings as seen along the line)": {"r²SCAN": 0.0, "HSE06": 0.0, "dielectric-dependent r²SCAN hybrid": 0.0}, "a bonding that a classical potential proposed": {"r²SCAN": 0.107, "HSE06": 0.082, "dielectric-dependent r²SCAN hybrid": 0.118}}, "agreement": "No method puts another form more than 0.005 eV/Å below r²SCAN's lowest.", "caution": "Some of these results are doubtful; see the notes after them.", "notes_on_the_results": {"caution": ["The forms' two cores ended from 16 to 19 Å apart along x. The elastic term makes up for that only roughly: one 60° core of Si differed by 0.06 eV/Å (18%) between 17 and 21 Å."]}}, "Kohn_Sham_levels": {"about": "In eV above the perfect crystal's valence edge, as the potential at the atoms farthest from the cores places it, and at the mesh's k-points. They include the shifts from the array's strain and its fault. Where has_gap is false, bands overlap or are partly filled. bands has up to four filled and four empty ones that reach into the gap (in a magnetic cell each is one spin's), each as its lowest and highest level, its filling, and at its end nearest mid-gap its shares within 2.3 bonds of the N core and the Al core (where an even spread gives 0.10).", "r²SCAN": {"crystal's_gap": 4.91, "highest_filled_level": 2.98, "lowest_empty_level": 4.09, "has_gap": true}, "HSE06": {"crystal's_gap": 5.59, "highest_filled_level": 3.16, "lowest_empty_level": 4.87, "has_gap": true, "bands": [[0.49, 0.51, 1.0, 0.0, 0.55], [0.51, 0.66, 1.0, 0.0, 0.55], [2.93, 3.16, 1.0, 0.0, 0.94], [2.99, 3.16, 1.0, 0.0, 0.94], [4.87, 5.51, 0.0, 0.71, 0.0], [4.92, 5.51, 0.0, 0.54, 0.0], [5.03, 6.09, 0.0, 0.6, 0.0], [5.36, 6.09, 0.0, 0.28, 0.0]]}, "dielectric-dependent r²SCAN hybrid": {"crystal's_gap": 6.64, "highest_filled_level": 3.31, "lowest_empty_level": 5.86, "has_gap": true}}, "structure_in_r²SCAN": {"about": "z is along the line, and y normal to (0001). The atoms nearest to a core are given as element, x, y and z in Å from its middle, and Löwdin charge in e (less the cell's mean). Atoms count as bonded within 1.2 times the crystal's bond, and like ones that share no unlike neighbour within 1.22 times their covalent radii's sum and 1.4 bonds (1.5 if both lack a neighbour). A core is named after the element of most of its oddly bonded atoms.", "cell_ang": [[17.28, -18.6, 0.0], [14.93, 18.6, 0.0], [0.0, 0.0, 6.21]], "N core": {"period_ang": 3.11, "in_6.21_ang_of_line": {"rings_of_3_4_5_or_7_atoms": {"5": 4, "7": 4}, "atoms_without_their_four_usual_neighbours": {"N bonded to 3 Al and 1 N": 4}}, "shortest_and_longest_bonds_ang": {"Al–N": [1.8, 2.03], "N–N": [1.55, 1.55]}, "least_and_greatest_bond_angle_deg": [93, 131], "least_and_greatest_Voronoi_volume_percent_over_the_crystal's": [-12.1, 13.1], "electron's_potential_energy_around_it_over_the_far_atoms'_eV": -0.54, "atoms": ["N 1.01 0.15 0.01 -0.72", "N 1.01 0.15 3.12 -0.72", "N 0.13 -1.13 3.12 -0.73", "N 0.13 -1.13 0.01 -0.73", "Al -0.94 -0.95 1.56 1.09", "Al -0.94 -0.95 4.67 1.09", "Al -0.52 1.32 3.12 1.10", "Al -0.52 1.32 0.01 1.10", "N -1.30 0.85 4.67 -1.11", "N -1.30 0.85 1.56 -1.11", "Al 2.02 0.53 4.67 1.06", "Al 2.02 0.53 1.56 1.06", "Al 0.60 -2.98 3.12 1.05", "Al 0.60 -2.98 0.01 1.05", "N -2.63 -1.59 4.67 -1.08", "N -2.63 -1.59 1.56 -1.08", "N -0.48 3.12 3.12 -1.09", "N -0.48 3.12 0.01 -1.09", "N 2.09 2.45 1.56 -1.05", "N 2.09 2.45 4.67 -1.05", "Al -3.06 1.42 4.67 1.09", "Al -3.06 1.42 1.56 1.09", "Al 1.34 3.32 3.12 1.06", "Al 1.34 3.32 0.01 1.06"]}, "Al core": {"period_ang": 3.11, "in_6.21_ang_of_line": {"rings_of_3_4_5_or_7_atoms": {"5": 4, "7": 4}, "atoms_without_their_four_usual_neighbours": {"Al bonded to 1 Al and 3 N": 4}}, "shortest_and_longest_bonds_ang": {"Al–N": [1.79, 2.12], "Al–Al": [2.37, 2.37]}, "least_and_greatest_bond_angle_deg": [82, 134], "least_and_greatest_Voronoi_volume_percent_over_the_crystal's": [-7.9, 18.2], "electron's_potential_energy_around_it_over_the_far_atoms'_eV": 0.56, "atoms": ["Al 1.82 0.09 1.56 0.72", "Al 1.82 0.09 4.67 0.72", "N -1.50 1.05 0.01 -1.00", "N -1.50 1.05 3.12 -1.00", "Al -0.54 1.78 4.67 1.03", "Al -0.54 1.78 1.56 1.03", "Al 0.53 -1.90 1.56 0.70", "Al 0.53 -1.90 4.67 0.70", "Al -1.74 -1.05 0.01 1.04", "Al -1.74 -1.05 3.12 1.04", "N 1.40 1.89 1.56 -1.07", "N 1.40 1.89 4.67 -1.07", "N -0.35 -2.34 3.12 -1.08", "N -0.35 -2.34 0.01 -1.08", "N 2.81 -0.33 3.12 -1.08", "N 2.81 -0.33 0.01 -1.08", "N -2.75 -1.63 4.67 -1.03", "N -2.75 -1.63 1.56 -1.03", "Al 2.27 2.48 0.01 1.08", "Al 2.27 2.48 3.12 1.08", "N 2.27 -2.72 1.56 -1.09", "N 2.27 -2.72 4.67 -1.09"]}}, "run_times": ["r²SCAN relaxations of a clean dipole's atoms and cell, in the DFT code, 5 runs (356 to 360 atoms): 686 to 3,290 s each on 8 vCPUs (AMD EPYC).", "r²SCAN single point of a clean dipole, with a search for lower electronic states, in the DFT code (356 atoms): 269 s on 16 vCPUs (AMD EPYC).", "HSE06 single point of a clean dipole, with a search for lower electronic states, in the DFT code (356 atoms): 29 s on one H200.", "dielectric-dependent r²SCAN hybrid single point of a clean dipole, with a search for lower electronic states, in the DFT code (356 atoms): 38 s on one H200.", "r²SCAN relaxations of the stacking fault alone, in the DFT code (14 atoms): 30 s on 8 vCPUs (AMD EPYC).", "a search for other forms of the cores, with the learned potential PET-MAD, 2 runs (356 to 360 atoms): 518 to 711 s each on 16 vCPUs (AMD EPYC, Intel Xeon).", "r²SCAN single point of the perfect supercell, with a search for lower electronic states, in the DFT code (384 atoms): 176 s on 16 vCPUs (AMD EPYC).", "HSE06 single point of the perfect supercell, with a search for lower electronic states, in the DFT code (384 atoms): 24 s on one H100.", "dielectric-dependent r²SCAN hybrid single point of the perfect supercell, with a search for lower electronic states, in the DFT code (384 atoms): 37 s on one H200."]}